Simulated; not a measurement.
{"formula": "Ca2Ni4Ge3", "space_group": "Cmce", "property": "plasma frequency and Fermi velocity", "method": {"name": "r²SCAN", "program": "The DFT code and BoltzTraP2 26.3.1", "known_error": "In our tests on 28 metals, its plasma frequencies missed the measured ones by 13% in the median and were mostly too high, most of all in the magnets Fe and FeSn, at 1.7 and 2.6 times the measured."}, "notes": ["BoltzTraP2 interpolated the bands from 2380 irreducible k-points. The sums over the Fermi surface are at 300 K, without spin–orbit coupling. The plasma frequency is Drude's, unscreened. All electrons are taken to have one mean free path λ, which isn't calculated. Correlations that make electrons heavier are left out."], "values": {"plasma_frequency_eV": 3.51, "rms_fermi_velocity_1e5_m_per_s": 3.58, "resistivity_times_mean_free_path_1e-16_ohm_m2": 15.7, "lowest_plasma_frequency_eV": 3.29, "highest_plasma_frequency_eV": 3.86, "resistivity_times_mean_free_path_along_best_axis_1e-16_ohm_m2": 14.0, "resistivity_times_mean_free_path_along_worst_axis_1e-16_ohm_m2": 17.0}, "structure": {"cell": {"a": 5.453, "b": 14.658, "c": 6.949}, "sites": [["Ca", "8f", 0, 0.1018, 0.4079], ["Ni", "8e", 0.25, 0.4254, 0.25], ["Ni", "8f", 0, 0.1752, 0.0039], ["Ge", "4a", 0, 0, 0], ["Ge", "8e", 0.25, 0.2627, 0.25]], "relaxed_in": "r²SCAN", "starting_structure": "a guess, made by putting other elements into a known structure and scaling its cell"}, "ground_state": {"method": "r²SCAN", "program": "dft", "energy_above_hull_meV_per_atom": 108, "magnetic_order": "none"}, "notes_on_the_results": {"notes": ["The plasma frequency is 3.86 eV along b, 3.37 along a and 3.29 along c, with a root mean square of 3.51. On their own k-mesh, these sums have 0.57 states per eV and atom at the Fermi level.", "The resistivity times λ is 14.0 × 10⁻¹⁶ Ω m² along b, 16.5 along a and 17.0 along c, with a harmonic mean of 15.7."]}, "run_times": {"this_property": ["r²SCAN single point with band energies, 12 runs (18 atoms, 160 k-points): from 10 s (bands at 70 k-points) to 1.8 min (bands at 352 k-points) on 16 vCPUs, summing to 11 min.", "BoltzTraP2, band interpolation and Boltzmann transport, 5 runs (18 atoms, 8 bands): from 2 s (70 irreducible k-points) to 31 s (2,380 irreducible k-points) on 4 vCPUs (AMD EPYC), summing to 45 s.", "Together these used 3.1 vCPU-hours."]}}